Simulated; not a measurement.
{"formula": "Ta2Rh5Al", "space_group": "Pbam", "property": "Bader charges", "method": {"name": "r²SCAN, with Bader's analysis of the density", "program": "our DFT code", "known_error": "In our tests on over 100 crystals, our DFT code's and VASP's mean charges of an element differed by 0.01 e in the median, and by about 0.3 e at most, in perchlorates, where our DFT code's match a calculation with all the electrons."}, "notes": ["Sites are numbered by element in the order of the structure's list, and are given only where an element's atoms differ by 0.05 e or more.", "A Bader charge is not an oxidation state: in a salt it's usually smaller, and in an alloy it also counts how the atoms share the space.", "Our own script averages the atoms' charges, and gives any maximum of the density on a bond between two like atoms of a non-metal or metalloid to those atoms.", "Electrons between the atoms, as in an electride, count as an atom's unless the density has a maximum there.", "The values leave out spin–orbit coupling."], "values": {"mean_charges_e": {"Ta": 1.55, "Rh": -1.02, "Al": 2.0}, "charges_of_unlike_sites_e": {"Rh1": -0.92, "Rh2": -1.23, "Rh3": -0.87}, "mean_basin_volumes_Å3": {"Ta": 12.4, "Rh": 17.2, "Al": 5.4}}, "structure": {"cell": {"a": 5.428, "b": 10.645, "c": 4.022}, "sites": [["Ta", "4g", 0.181, 0.1406, 0], ["Rh", "2b", 0, 0, 0.5], ["Rh", "4g", 0.1928, 0.3917, 0], ["Rh", "4h", 0.0728, 0.7426, 0.5], ["Al", "2d", 0, 0.5, 0.5]], "relaxed_in": "r²SCAN", "starting_structure": "a guess, made by putting other elements into another crystal's structure, and relaxing or resizing it with learned potentials"}, "ground_state": {"method": "r²SCAN", "program": "our DFT code", "energy_above_hull_meV_per_atom": 0, "magnetic_order": "none"}, "run_times": {"this_property": ["Our DFT code, r²SCAN single point with Bader charges (16 atoms, 378 k-points): 29 s on 16 vCPUs (AMD EPYC)."]}}